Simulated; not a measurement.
{"formula": "Gd2TiMoO8", "space_group": "I-4", "property": "magnetic ordering temperature, exchange couplings and magnons", "method": {"name": "r²SCAN fit to collinear orders' energies, with a classical Monte Carlo", "program": "The DFT code and UppASD 6.0.2", "known_error": "Our tests had too few crystals with such spins to give its error."}, "notes": ["The couplings are from the energies of collinear orders, with the relaxed crystal held. 14 runs were made, in cells of up to 24 atoms. The k-meshes have 36 to 75 points.", "The Curie–Weiss temperature is much rougher than an ordering temperature, and can have the wrong sign where couplings compete.", "A coupling's neighbours are the number of such pairs that an atom of its first site has, on average.", "With the same couplings, quantum spins S would have mean-field and Curie–Weiss temperatures (S + 1)/S times as large as these classical ones.", "The model leaves out the spins' dipolar energy, which matters where they order at a few kelvin.", "An element's sites are numbered as they come in the structure.", "The remaining notes are on the crystal's structure and ground state.", "The gap in r²SCAN is typically 20 to 30% too narrow, by our tests.", "r²SCAN can choose the wrong magnetic order, or give one to a crystal that really has none."], "values": {"curie_temperature_K": 2.2, "mean_field_temperature_K": 3.4, "curie_weiss_temperature_K": -3.8, "model_keeps_the_order": true, "magnon_bandwidth_meV": 0.26, "mean_spins_with_what_they_induce_μB": {"Gd1": 7.0, "Gd2": 7.0}, "chief_couplings": [{"pair": "Gd1–Gd2", "distance_Å": 3.81, "neighbours": 4, "spins": "opposed", "J_meV": -0.23}, {"pair": "Gd1–Gd2", "distance_Å": 6.44, "neighbours": 4, "spins": "opposed", "J_meV": -0.01}, {"pair": "Gd1–Gd1", "distance_Å": 5.19, "neighbours": 4, "spins": "parallel", "J_meV": 0.0}, {"pair": "Gd1–Gd1", "distance_Å": 6.68, "neighbours": 8, "spins": "parallel", "J_meV": 0.0}, {"pair": "Gd2–Gd2", "distance_Å": 5.19, "neighbours": 4, "spins": "parallel", "J_meV": -0.01}, {"pair": "Gd2–Gd2", "distance_Å": 6.68, "neighbours": 8, "spins": "parallel", "J_meV": 0.0}]}, "structure": {"cell": {"a": 5.187, "c": 11.177}, "sites": [["Gd", "2a", 0, 0, 0], ["Gd", "2c", 0, 0.5, 0.25], ["Ti", "2b", 0, 0, 0.5], ["Mo", "2d", 0, 0.5, 0.75], ["O", "8g", 0.1574, 0.2537, 0.8333], ["O", "8g", 0.1659, 0.7488, 0.4121]], "relaxed_in": "r²SCAN", "starting_structure": "a guess, made by putting other elements into another crystal's structure, and relaxing or resizing it with learned potentials"}, "ground_state": {"method": "r²SCAN", "program": "dft", "energy_above_hull_meV_per_atom": 0, "magnetic_order": "ferrimagnetic"}, "notes_on_the_results": {"notes": ["They are fitted to E = −Σ J e·e over pairs of unit vectors, so a positive J favours parallel spins. There are 7 couplings, out to 7.3 Å, which take in those of longer bonds. Of the couplings, 1 is too small to tell from none, and taken as none. The fit has no separate term for 2 bonds within that reach, the shortest at 6.44 Å, so their couplings are either missing or taken in by others. The fit misses the energies by 0.00 meV per spin, where those energies span 0.93 meV per spin.", "All of one atom's couplings add up to: Gd1 +0.90, Gd2 +0.88 meV. In such a sum each counts as positive where it favours this order. In the model, parallel spins lie 0.93 meV per spin above this order, with the structure held.", "In the model this order is stable against every small turn, so no spiral, canting or other order lies lower.", "The magnons are from linear spin-wave theory without anisotropy, and long waves travel at 0.11 km/s in the fastest direction and 0.07 in the slowest.", "The remaining notes are on the crystal's structure and ground state.", "Its opposed Gd moments are equal, as in an antiferromagnet, and it counts as ferrimagnetic only because no symmetry relates their sites."]}, "run_times": {"this_property": ["r²SCAN single point, 5 runs (spin-polarised): from 22 s (12 atoms, 75 k-points) to 51 s (24 atoms, 36 k-points) on 4 vCPUs (Intel Xeon), summing to 2.9 min.", "r²SCAN single point, 9 runs (24 atoms, spin-polarised): from 14 s to 44 s (both of those: 36 k-points) on 16 vCPUs, summing to 4.6 min.", "UppASD, classical Heisenberg Monte Carlo temperature scan with the model's ground state and spin waves (2 spins and 20 couplings per cell, supercells of some thousands of spins): 29 s on 16 vCPUs (AMD EPYC).", "Together these used 93 vCPU-minutes."]}}